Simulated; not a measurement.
{"formula": "Rb2Al(IO3)6", "space_group": "R-3", "property": "band gap", "method": {"name": "HSE06, without phonons or spin–orbit coupling", "program": "dft", "known_error": "In our tests HSE06 and r²SCAN disagreed on which magnets are half-metals, as on Co₂MnSi and Co₂FeSi, and we have no test of one spin's gap against measurement."}, "notes": ["HSE06 exaggerates a metal's splitting of the spins, and can make a half-metal of one that really has no such gap, or no moments.", "The calculation keeps the crystal's symmetry, so it could miss a gap that needs orbitals or charges to order, or atoms to pair.", "The remaining notes are on the crystal's structure and ground state.", "Without a U, r²SCAN can turn an insulating oxide or halide with moments into a metal.", "r²SCAN can give a metal moments that are too large, or that the real one lacks, and can choose the wrong order."], "caution": "The crystal's structure or ground state is in some doubt; see the notes after the results.", "structure": {"cell": {"a": 11.389, "c": 11.278}, "sites": [["Rb", "6c", 0, 0, 0.3332], ["Al", "3a", 0, 0, 0], ["I", "18f", 0.0269, 0.4115, 0.7737], ["O", "18f", 0.0406, 0.5681, 0.3668], ["O", "18f", 0.0626, 0.1511, 0.1038], ["O", "18f", 0.061, 0.5377, 0.1243]], "relaxed_in": "r²SCAN", "starting_structure": "a guess, made by putting other elements into another crystal's structure, and relaxing or resizing it with learned potentials"}, "values": {"band_gap_eV": 0.0, "gap_of_one_spin_eV": 4.76}, "ground_state": {"method": "r²SCAN", "program": "dft", "energy_above_hull_meV_per_atom": 16, "band_gap_eV": 0.0, "band_gap_with_spin_orbit_eV": 0.0, "magnetic_order": "ferromagnetic", "kind_of_order_is_decided_in_this_method": false}, "notes_on_the_results": {"notes": ["It is a half-metal in HSE06: the majority spin has a gap of 4.76 eV, with the Fermi level about 0.2 eV above the gap's lower edge.", "In r²SCAN it isn't a half-metal.", "The remaining notes are on the crystal's structure and ground state.", "The magnetic order is undecided, since no order with opposed spins was tried.", "The ground state's Fermi level lies about 0.1 eV below a gap of about 3.7 eV, with 1 hole between them for every 27 atoms. A functional without exact exchange, or a high symmetry, can spread out a carrier that the real crystal traps."]}, "run_times": {"this_property": ["HSE06 single point with band energies (27 atoms, 54 k-points, bands at 7 k-points, spin-polarised): 3.8 min on 32 vCPUs (Intel Xeon)."]}}